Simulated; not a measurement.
{"formula": "CuCo4GaSe8", "space_group": "F-43m", "property": "Bader charges", "method": {"name": "r²SCAN, with Bader's analysis of the density", "program": "our DFT code", "known_error": "In our tests on over 100 crystals, our DFT code's and VASP's mean charges of an element differed by 0.01 e in the median, and by about 0.3 e at most, in perchlorates, where our DFT code's match a calculation with all the electrons."}, "notes": ["Sites are numbered by element in the order of the structure's list, and are given only where an element's atoms differ by 0.05 e or more.", "A Bader charge is not an oxidation state: in a salt it's usually smaller, and in an alloy it also counts how the atoms share the space.", "Our own script averages the atoms' charges, and gives any maximum of the density on a bond between two like atoms of a non-metal or metalloid to those atoms.", "The remaining notes are on the crystal's structure and ground state.", "r²SCAN puts Cu's and Ag's filled d levels too high, so such a compound's gap is typically 0.6 to 1.1 eV too narrow, and can close."], "structure": {"cell": {"a": 10.076}, "sites": [["Cu", "4a", 0, 0, 0], ["Co", "16e", 0.6278, 0.6278, 0.6278], ["Ga", "4c", 0.25, 0.25, 0.25], ["Se", "16e", 0.3888, 0.3888, 0.3888], ["Se", "16e", 0.8617, 0.8617, 0.8617]], "relaxed_in": "r²SCAN", "starting_structure": "a guess, made by putting other elements into another crystal's structure, and relaxing or resizing it with learned potentials"}, "values": {"mean_charges_e": {"Cu": 0.44, "Co": 0.62, "Ga": 1.01, "Se": -0.49}, "charges_of_unlike_sites_e": {"Se1": -0.55, "Se2": -0.43}, "mean_basin_volumes_Å3": {"Cu": 15.5, "Co": 10.3, "Ga": 15.1, "Se": 23.0}}, "ground_state": {"method": "r²SCAN", "program": "our DFT code", "energy_above_hull_meV_per_atom": 8, "magnetic_order": "none"}, "run_times": {"this_property": ["Our DFT code, r²SCAN single point with Bader charges (14 atoms, 6×6×6 k-mesh): 46 s on 4 vCPUs (AMD EPYC)."]}}